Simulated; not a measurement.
{"title": "S dissolved in RuAl, between its sites and at its vacancies", "series": ["Light impurities in RuAl, at Al vacancies", "Light impurities in RuAl, at Ru vacancies", "Light impurities in RuAl, between the sites", "S in intermetallic compounds, at vacancies", "S in intermetallic compounds, between the sites"], "method": "Plane-wave PAW DFT in VASP 6.6.1, in a neutral periodic cell of the ideal crystal, of fixed size, with no spin–orbit coupling. The supercells have no spin, though PBEsol tested the guest's main structures for a moment. The learned potentials PET-MAD-S 1.6 and PET-OMat-S 1.0 proposed structures and shaped the optimiser's steps, and give none of the values. r²SCAN relaxed them with quicker settings: a coarse 2×2×2 k-mesh, a smearing of 0.2 eV, a cutoff of 400 eV, and softer PAW datasets, some with fewer semicore shells. Those also gave the guest's force constants, by central differences with the host held still. Its final energies are single points at 500 eV, with the recommended or harder datasets, on a 5×5×5 mesh in the coarse mesh's density (Harris's energy), extrapolated from a smearing of 0.1 eV to none. For those each structure was given any symmetry that it had within 0.1 Å, and stretched to those datasets' lattice, which was relaxed at 800 eV. r²SCAN+rVV10, PBEsol and RPBE gave single points at those structures on the coarse mesh, stretched to each one's own lattice (for r²SCAN+rVV10 only to first order, by the pressure), and take r²SCAN's correction for the mesh and its force constants. Each relaxed its own gases and elements.", "search": "Each potential relaxed the guest from starts all over the crystal and within 2.8 Å of each vacancy, and shook the lowest forms. Forms with a neighbour of another element in the vacancy, and the guest at that neighbour's site, were also sought. r²SCAN screened the unlike low ones by single points, and relaxed the likeliest. A lower form can be missed, and the guest meets no other defect or guest. Twenty random cases were searched again, harder and from another seed but with the same potentials. They gave no lower interstitial, and one trap that was 0.04 eV lower. ", "definitions": "A solution energy is that of putting one guest atom in the crystal, in the lowest form found, and is positive where that costs energy. It's static unless it has the zero-point energies, of the guest and the gas alone. At a vacancy the guest may take the empty site or lie beside it, and the removed atom joins its own pure element (face-centred cubic Al; hexagonal close-packed Ru), so those energies are lower in a crystal that is poor in that element, and the sites are not for one equilibrium. A binding energy is that gained when an interstitial guest meets a vacancy that is already there. A solubility is the guests per host atom in equilibrium with 1 bar of each named gas, for an ideal gas and guests that don't meet. Above about −2 it only says how far the guest's activity must fall for the solution to be dilute, and any compound that the guest forms with the host would cap it. Values at a temperature count the guest's own harmonic vibrations and its equivalent places, but not the host's vibrations, expansion, melting or changes of phase, which can be worth a decade or two. A relaxation volume is the defect's swelling of the crystal at a fixed shape: the rise in the cell's pressure times its volume, over the bulk modulus for an even scaling of the perfect crystal. A free crystal's can differ much where the crystal is anisotropic or its atoms shift under pressure, and a small one even in sign. The strain energy is roughly what the even swelling would release, and hasn't been taken off.", "known_errors": "We found no sound measurement for this sort of guest and host, so these values are unchecked. In tests, a still finer mesh moved solution and binding energies by up to 0.07 eV (6%) in eight cases, harder datasets at 600 eV by up to 0.04 eV (1%) in six, and a self-consistent density moved five solution energies by up to 0.03 eV (1%). Seventeen metals' vacancies were within 3% of a second program's. The fine mesh's own correction can be 0.6 eV (20 to 60%), so the other methods, which borrow it, aren't wholly independent. The cell's size wasn't tested. Relaxation volumes come from the coarse mesh, and were up to 12% off for five interstitials, and probably about 20% for copper's vacancy, though one doubtful test gave 50%.", "host": {"name": "RuAl", "structure": "CsCl type", "space_group": "Pm-3m (221)", "r²SCAN lattice constants, Å": [2.983, 2.983, 2.983], "r²SCAN bulk modulus, under a uniform stretch with no relaxation, GPa": 222, "supercell": "108 sites, about 13 Å or more from their images", "formation energy, eV per atom": {"r²SCAN": -0.72, "r²SCAN+rVV10": -0.71, "PBEsol": -0.63, "RPBE": -0.64}, "r²SCAN mean Bader charges, e": {"Ru": -2.05, "Al": 2.05}}, "forms": {"as an interstitial": {"solution energy, eV": {"from S₂ gas": {"static": {"r²SCAN": 2.19, "r²SCAN+rVV10": 2.06, "PBEsol": 1.87, "RPBE": 2.35}, "with zero-point energies": {"r²SCAN": 2.25, "r²SCAN+rVV10": 2.13, "PBEsol": 1.93, "RPBE": 2.42}}, "from H₂S, leaving H₂": {"static": {"r²SCAN": 3.01, "r²SCAN+rVV10": 2.88, "PBEsol": 2.84, "RPBE": 3.13}, "with zero-point energies": {"r²SCAN": 2.95, "r²SCAN+rVV10": 2.83, "PBEsol": 2.78, "RPBE": 3.08}}}, "agreement": "r²SCAN, r²SCAN+rVV10, PBEsol and RPBE put the static solution energy from S₂ gas from 1.87 to 2.35 eV, a spread of 22% of r²SCAN's value.", "log₁₀ of the solubility in this form": {"under S₂": {"100 °C": {"r²SCAN": -35.3, "r²SCAN+rVV10": -33.6, "PBEsol": -31.0, "RPBE": -37.6}, "400 °C": {"r²SCAN": -21.8, "r²SCAN+rVV10": -20.9, "PBEsol": -19.5, "RPBE": -23.1}, "800 °C": {"r²SCAN": -15.6, "r²SCAN+rVV10": -15.0, "PBEsol": -14.1, "RPBE": -16.4}}, "under H₂S and H₂": {"100 °C": {"r²SCAN": -43.2, "r²SCAN+rVV10": -41.5, "PBEsol": -40.9, "RPBE": -44.9}, "400 °C": {"r²SCAN": -25.2, "r²SCAN+rVV10": -24.3, "PBEsol": -24.0, "RPBE": -26.2}, "800 °C": {"r²SCAN": -16.7, "r²SCAN+rVV10": -16.2, "PBEsol": -16.0, "RPBE": -17.4}}}, "r²SCAN's lowest form": {"form": "The guest lies 1.49 Å from the nearest site, which is one of Al.", "guest's nearest atoms' distances, Å": {"Al": [2.1, 2.1], "Ru": [2.22, 2.22, 2.22, 2.22]}, "guest's Bader charge, e": -1.24, "guest's Bader volume, Å³": 14.0, "quanta of the guest's vibrations, meV": [54, 54, 58], "relaxation volume, Å³": 20.5, "strain energy of the fixed cell, eV": 0.2, "atoms around the guest (x y z from it, Å)": "Al 0.00 0.00 -2.10; Al 0.00 0.00 2.10; Ru -1.57 -1.57 0.00; Ru 1.57 1.57 0.00; Ru 1.57 -1.57 0.00; Ru -1.57 1.57 0.00; Al -2.99 0.00 1.55; Al 0.00 -2.99 1.55; Al 2.99 0.00 -1.55; Al 0.00 2.99 -1.55; Al 2.99 0.00 1.55; Al 0.00 2.99 1.55; Al -2.99 0.00 -1.55; Al 0.00 -2.99 -1.55"}}, "at the Al vacancy": {"lone vacancy's formation energy, eV": {"r²SCAN": 3.88, "r²SCAN+rVV10": 3.97, "PBEsol": 3.8, "RPBE": 3.55}, "solution energy, with the making of the vacancy, eV": {"from S₂ gas": {"static": {"r²SCAN": 0.83, "r²SCAN+rVV10": 0.59, "PBEsol": 0.19, "RPBE": 1.11}, "with zero-point energies": {"r²SCAN": 0.84, "r²SCAN+rVV10": 0.6, "PBEsol": 0.21, "RPBE": 1.13}}, "from H₂S, leaving H₂": {"static": {"r²SCAN": 1.65, "r²SCAN+rVV10": 1.4, "PBEsol": 1.16, "RPBE": 1.88}, "with zero-point energies": {"r²SCAN": 1.55, "r²SCAN+rVV10": 1.3, "PBEsol": 1.06, "RPBE": 1.79}}}, "binding energy, eV": {"static": {"r²SCAN": 5.24, "r²SCAN+rVV10": 5.45, "PBEsol": 5.48, "RPBE": 4.8}, "with zero-point energies": {"r²SCAN": 5.29, "r²SCAN+rVV10": 5.5, "PBEsol": 5.53, "RPBE": 4.84}}, "agreement": "r²SCAN, r²SCAN+rVV10, PBEsol and RPBE put the static binding energy from 4.80 to 5.48 eV, a spread of 13% of r²SCAN's value.", "log₁₀ of the vacancies per host atom that would trap half of the guests": {"100 °C": {"r²SCAN": -70.8, "r²SCAN+rVV10": -73.7, "PBEsol": -74.1, "RPBE": -64.9}, "400 °C": {"r²SCAN": -39.2, "r²SCAN+rVV10": -40.8, "PBEsol": -41.0, "RPBE": -35.9}, "800 °C": {"r²SCAN": -24.5, "r²SCAN+rVV10": -25.5, "PBEsol": -25.7, "RPBE": -22.5}}, "the lone vacancy, in r²SCAN": "Its lowest form found isn't the plain one. Site with no atom of its own within 0.7 Å: Ru (2.6 Å from the emptied site). An atom of Ru (0.3 Å from the emptied site) stands on a site of Al.", "in r²SCAN": {"form": "The guest is on a site of Al, 0.0 Å from its centre.", "guest's nearest atoms' distances, Å": {"Ru": [2.47, 2.47, 2.47, 2.47, 2.47, 2.47, 2.47, 2.47], "Al": [3.1, 3.1, 3.1, 3.1, 3.1, 3.1]}, "guest's Bader charge, e": -0.57, "guest's Bader volume, Å³": 12.7, "quanta of the guest's vibrations, meV": [26, 26, 26], "relaxation volume, Å³": -2.1, "strain energy of the fixed cell, eV": 0.0, "atoms around the guest (x y z from it, Å)": "Ru 1.43 -1.43 -1.43; Ru -1.43 1.43 -1.43; Ru 1.43 1.43 1.43; Ru -1.43 -1.43 -1.43; Ru 1.43 -1.43 1.43; Ru -1.43 1.43 1.43; Ru -1.43 -1.43 1.43; Ru 1.43 1.43 -1.43; Al -3.10 0.00 0.00; Al 0.00 0.00 3.10; Al 0.00 -3.10 0.00; Al 0.00 0.00 -3.10; Al 3.10 0.00 0.00; Al 0.00 3.10 0.00"}}, "at the Ru vacancy": {"lone vacancy's formation energy, eV": {"r²SCAN": 1.81, "r²SCAN+rVV10": 1.9, "PBEsol": 1.77, "RPBE": 1.62}, "solution energy, with the making of the vacancy, eV": {"from S₂ gas": {"static": {"r²SCAN": 0.67, "r²SCAN+rVV10": 0.46, "PBEsol": 0.24, "RPBE": 1.08}, "with zero-point energies": {"r²SCAN": 0.7, "r²SCAN+rVV10": 0.49, "PBEsol": 0.26, "RPBE": 1.11}}, "from H₂S, leaving H₂": {"static": {"r²SCAN": 1.49, "r²SCAN+rVV10": 1.28, "PBEsol": 1.2, "RPBE": 1.85}, "with zero-point energies": {"r²SCAN": 1.4, "r²SCAN+rVV10": 1.19, "PBEsol": 1.11, "RPBE": 1.77}}}, "binding energy, eV": {"static": {"r²SCAN": 3.33, "r²SCAN+rVV10": 3.5, "PBEsol": 3.4, "RPBE": 2.9}, "with zero-point energies": {"r²SCAN": 3.36, "r²SCAN+rVV10": 3.54, "PBEsol": 3.44, "RPBE": 2.93}}, "agreement": "r²SCAN, r²SCAN+rVV10, PBEsol and RPBE put the static binding energy from 2.90 to 3.50 eV, a spread of 18% of r²SCAN's value.", "log₁₀ of the vacancies per host atom that would trap half of the guests": {"100 °C": {"r²SCAN": -46.5, "r²SCAN+rVV10": -48.8, "PBEsol": -47.5, "RPBE": -40.7}, "400 °C": {"r²SCAN": -26.4, "r²SCAN+rVV10": -27.7, "PBEsol": -27.0, "RPBE": -23.2}, "800 °C": {"r²SCAN": -17.1, "r²SCAN+rVV10": -17.9, "PBEsol": -17.4, "RPBE": -15.1}}, "in r²SCAN": {"form": "The guest is on a site of Al, 0.26 Å from its centre. An atom of Al (2.9 Å from the guest) stands on a site of Ru.", "guest's nearest atoms' distances, Å": {"Ru": [2.28, 2.42, 2.42, 2.42, 2.48, 2.48, 2.48], "Al": [2.86, 2.95, 2.95, 2.95]}, "guest's Bader charge, e": -0.62, "guest's Bader volume, Å³": 12.9, "quanta of the guest's vibrations, meV": [29, 29, 38], "relaxation volume, Å³": 1.5, "strain energy of the fixed cell, eV": 0.0, "atoms around the guest (x y z from it, Å)": "Ru -1.32 1.32 1.32; Ru 1.58 1.29 1.29; Ru -1.29 1.29 -1.58; Ru -1.29 -1.58 1.29; Ru 1.56 -1.56 1.12; Ru -1.12 -1.56 -1.56; Ru 1.56 1.12 -1.56; Al 1.65 -1.65 -1.65; Al 0.15 -0.15 2.94; Al -2.94 -0.15 -0.15; Al 0.15 2.94 -0.15; Al 0.09 -3.29 -0.09; Al 3.29 -0.09 -0.09; Al 0.09 -0.09 -3.29"}}}, "run_times": ["a perfect crystal, relaxed in r²SCAN in VASP, 4 runs (1 to 2 atoms): 42 to 171 s each on 32 vCPUs (AMD EPYC, Intel Xeon).", "a perfect crystal, relaxed in PBEsol in VASP, 3 runs (1 to 2 atoms): 27 to 61 s each on 32 vCPUs (AMD EPYC).", "a perfect crystal, relaxed in RPBE in VASP, 3 runs (1 to 2 atoms): 25 to 104 s each on 32 vCPUs (AMD EPYC).", "a perfect crystal, relaxed in r²SCAN+rVV10 in VASP, 3 runs (1 to 2 atoms): 52 to 169 s each on 32 vCPUs (AMD EPYC, Intel Xeon).", "a reference gas, relaxed in r²SCAN in VASP, with its vibrations, 3 runs (2 to 3 atoms): 197 to 384 s each on 16 vCPUs (AMD EPYC).", "a reference gas, relaxed in PBEsol in VASP, with its vibrations, 3 runs (2 to 3 atoms): 159 to 232 s each on 16 vCPUs (AMD EPYC).", "a reference gas, relaxed in RPBE in VASP, with its vibrations, 3 runs (2 to 3 atoms): 90 to 222 s each on 16 vCPUs (AMD EPYC, Intel Xeon).", "a reference gas, relaxed in r²SCAN+rVV10 in VASP, with its vibrations, 3 runs (2 to 3 atoms): 550 to 1,131 s each on 16 vCPUs (AMD EPYC, Intel Xeon).", "single points in r²SCAN and r²SCAN+rVV10 in VASP, with Bader charges by critic2, and r²SCAN's levels on the fine mesh, 7 runs (107 to 109 atoms): 2,175 to 4,894 s each on 32 vCPUs (AMD EPYC, Intel Xeon).", "a PBEsol single point in VASP, on the coarse mesh, 7 runs (107 to 109 atoms): 600 to 990 s each on 16 vCPUs (AMD EPYC, Intel Xeon).", "a RPBE single point in VASP, on the coarse mesh, 7 runs (107 to 109 atoms): 678 to 1,189 s each on 16 vCPUs (AMD EPYC, Intel Xeon).", "a search for forms and paths with the learned potential PET-MAD-S 1.6, which only proposes structures (109 atoms): 1,038 s on 8 vCPUs (AMD EPYC).", "a search for forms and paths with the learned potential PET-OMat-S 1.0, which only proposes structures (109 atoms): 503 s on 8 vCPUs (AMD EPYC).", "the choice of the next runs, with any further paths from the learned potential PET-MAD-S 1.6, 4 runs: 1 to 3 s each on 4 vCPUs (AMD EPYC).", "a r²SCAN single point in VASP, to screen a proposed structure, 12 runs (107 to 109 atoms): 516 to 1,638 s each on 16 vCPUs (AMD EPYC, Intel Xeon).", "a r²SCAN relaxation in VASP, with the guest's force constants, 5 runs (108 to 109 atoms): 1,125 to 2,856 s each on 32 vCPUs (AMD EPYC, Intel Xeon).", "a r²SCAN search for a saddle in VASP, with the guest's force constants and a descent to its ends (109 atoms): 2,177 s on 32 vCPUs (AMD EPYC).", "a r²SCAN search for a saddle in VASP, from an elastic band, with the guest's force constants and a descent to its ends (109 atoms): 8,316 s on 32 vCPUs (AMD EPYC).", "PBEsol single points in VASP, with and without spin, 4 runs (108 to 109 atoms): 854 to 1,610 s each on 16 vCPUs (AMD EPYC, Intel Xeon).", "a search for single sites' forms with the learned potential PET-MAD-S 1.6, which only proposes structures, 2 runs (107 atoms): 273 to 316 s each on 4 vCPUs (AMD EPYC).", "a search for single sites' forms with the learned potential PET-OMat-S 1.0, which only proposes structures, 2 runs (107 atoms): 238 to 246 s each on 4 vCPUs (AMD EPYC).", "a r²SCAN relaxation in VASP, 2 runs (107 atoms): 880 to 1,251 s each on 32 vCPUs (AMD EPYC).", "a search for the guest's forms at a vacancy with the learned potential PET-MAD-S 1.6, which only proposes structures, 4 runs (108 atoms): 133 to 428 s each on 8 vCPUs (AMD EPYC, Intel Xeon).", "a search for the guest's forms at a vacancy with the learned potential PET-OMat-S 1.0, which only proposes structures, 2 runs (108 atoms): 151 to 270 s each on 8 vCPUs (AMD EPYC, Intel Xeon)."]}